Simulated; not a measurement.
{"series": "Adsorption of SiCl2 on bare oxides", "what_changes": "the oxide", "about": "These values are gathered from the members' own records, and the series may have further members that aren't given here. A pair of members is compared in the methods that have both. The methods disagree on it if two put it in opposite orders, each by more than any stated margin, and it's otherwise too close to tell if one is within that margin. Signs are counted likewise. A percentage is null where the mean size is within the margin. Agreement between methods doesn't show that they're right.", "quantities": [{"quantity": "adsorption energy, in eV", "methods_and_checks": ["Plane-wave PAW DFT, with one adsorbate in a periodic slab's cell. A learned potential proposed the poses, r²SCAN+rVV10 relaxed the best, and the other functionals took its lowest structure, which they relaxed again on metals and left as it was elsewhere, so another form may be lower in them. Each value is for the lowest structure found in which the adsorbate stays whole, counted from the clean slab and the free adsorbate, and is negative for binding. A member that reacted in every start, or in effect in its lowest structure, is missing. Reactions weren't searched for and no barrier was calculated, so a member with no remark on a lower product may be only metastable too. Members can also differ in their cell, as each one's coverage shows, and unlike surfaces in their slab's thickness and in how fully they're ended."], "members": [{"member": "bare anatase TiO₂(101)", "note": "0.9 per nm²; Si bonded to the surface's O at 1.64 Å; on a denser k-mesh than usual; this state may have a partly filled band, so its energy may depend more than usual on the coverage; its class is unchecked against measurements; its own record has a doubt", "r²SCAN+rVV10": -3.43, "rev-vdW-DF2": -2.97, "RPBE-D3": -2.77}, {"member": "bare monoclinic ZrO₂(-111)", "note": "0.8 per nm²; Si bonded to the surface's O at 1.66 Å; its class is unchecked against measurements", "r²SCAN+rVV10": -3.07, "rev-vdW-DF2": -2.69, "RPBE-D3": -2.44, "HSE06-D3": -3.27, "ωB97M-V": -3.15}, {"member": "bare monoclinic HfO₂(-111)", "note": "0.8 per nm²; Cl bonded to the surface's Hf at 2.64 Å; its class is unchecked against measurements", "r²SCAN+rVV10": -3.16, "rev-vdW-DF2": -2.75, "RPBE-D3": -2.49, "HSE06-D3": -3.32, "ωB97M-V": -3.23}], "agreement": {"margin": 0.05, "all methods": {"on_each_member's_sign": {"agree": 3, "disagree": 0}, "on_each_pair's_order": {"agree": 2, "disagree": 0, "too_close_to_tell": 1}}, "rev-vdW-DF2 against r²SCAN+rVV10": {"on_each_member's_sign": {"agree": 3, "disagree": 0}, "on_each_pair's_order": {"agree": 3, "disagree": 0}, "mean_difference": 0.417, "mean_absolute_difference_as_percent_of_the_mean_size": 12.9, "mean_absolute_difference_in_changes_between_members_as_percent_of_their_mean_size": 22.2}, "RPBE-D3 against r²SCAN+rVV10": {"on_each_member's_sign": {"agree": 3, "disagree": 0}, "on_each_pair's_order": {"agree": 2, "disagree": 0, "too_close_to_tell": 1}, "mean_difference": 0.653, "mean_absolute_difference_as_percent_of_the_mean_size": 20.3, "mean_absolute_difference_in_changes_between_members_as_percent_of_their_mean_size": 11.1}, "HSE06-D3 against r²SCAN+rVV10": {"on_each_member's_sign": {"agree": 2, "disagree": 0}, "on_each_pair's_order": {"agree": 0, "disagree": 0, "too_close_to_tell": 1}, "mean_difference": -0.18, "mean_absolute_difference_as_percent_of_the_mean_size": 5.8, "mean_absolute_difference_in_changes_between_members_as_percent_of_their_mean_size": 44.4}, "ωB97M-V against r²SCAN+rVV10": {"on_each_member's_sign": {"agree": 2, "disagree": 0}, "on_each_pair's_order": {"agree": 1, "disagree": 0}, "mean_difference": -0.075, "mean_absolute_difference_as_percent_of_the_mean_size": 2.4, "mean_absolute_difference_in_changes_between_members_as_percent_of_their_mean_size": 11.1}}}]}